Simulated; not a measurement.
{"film": "amorphous In–Zn oxide (In:Zn = 5:1)", "defect": "one F in place of an O", "series": "F atoms in place of O in amorphous In–Zn oxide (In:Zn = 5:1), from site to site", "method": "Plane-wave PAW DFT in our DFT code, at the one k-point (¼, ¼, ¼) and at the film's own fixed lattice. r²SCAN found the structures, with the middle of a smooth cutoff at 330 eV in the searches and then at 540 eV. HSE06, DD-PBE0 and HISS are single points at those structures, at 510 eV. DD-PBE0 has 1/ε∞ = 0.244 of exact exchange, by the film's calculated ε∞, and HISS is a double range-separated hybrid. An even number of electrons was relaxed without spin, and then tested for a lower magnetic state in r²SCAN, but not in the hybrids. \"HSE06, relaxed\" is no single point, but has each structure converged again in HSE06. At each charge DFT relaxed starting structures about the site. Where a first round of those gave a form of the wanted sort, with an even number of electrons, a learned potential proposed more. The lowest form of that sort was taken, which needn't be the lowest in the cell. Where hops were searched, it then settled, step by step, into any lower minimum that it reaches with its charge kept, either over less than 0.2 eV or, if that minimum is no hop away, by a way no higher than its lowest hop. The film wasn't annealed about it. At +1 it's the ion F⁻ at the chosen O's site, or within 2.5 Å of it. At −1, r²SCAN searched for a form that traps two further electrons on metals, of which one lies within 4.2 Å of that site or of the ion. Where there is none, or the level (+1/−1) lies over the conduction edge, it's a shallow donor as far as this search shows, and any such trap is at most metastable. Its starts had the ion at or beside its site, so that form and level are for an ion that has had no time to diffuse away. Parting into a neutral vacancy and a distant ion is often lower, and is estimated apart, where both were calculated. That adds the vacancy's formation energy to that of the added ion that is its cell's lowest in r²SCAN, with no interaction or barrier. Charge 0 wasn't searched, since all three traps of one electron that we tested gave it to the band in a larger cell. A hop moves the defect by over 1.5 Å, or changes which anions are bonded to each other. It keeps its charge all the way, and in r²SCAN has a barrier back of at least 0.15 eV. Ways on which the charge leaves for a band weren't aimed at, and don't count. A move of under 2.5 Å counts only if the ion both loses a metal and gains one. Changing places with an O was hardly searched. A hop may only cross the void that it's in, and leaving that can take several times as much, so the lowest doesn't show how mobile it is. Its hops were aimed at places between the film's atoms. Most leave its own site vacant, though an O may move in. Those by way of a second vacancy, which may be far lower, weren't searched. A hop's barrier is r²SCAN's highest saddle over the start, with no zero-point energy or correction for images. Where it has several, those within 0.1 eV of that one were tested too, and some lower ones, as where its prefactor is large. Its rate adds the waiting time over any of them that lengthens the wait by a quarter or more in some method. An untested one may still be the slowest. A rate is along that one way, and counts no time in any minimum but the start. A hop's end may fall further. A single hop may be undone, so these aren't the activation energies of diffusion. Climbing-image nudged elastic bands (NEBs) ran towards the likeliest neighbouring minima. A saddle was sought at each hump, and any that converged was relaxed down both sides, until saddles, or NEBs with no hump, joined the two ends, or a few rounds had run. The lowest hops found are given, with each sort of end in turn. Rates are from harmonic transition-state theory with quantum modes and no thermal expansion, times Skodje and Truhlar's tunnelling factor for a parabolic barrier. A prefactor is one saddle's rate divided by exp(−barrier/kT), so it includes the zero-point energy, which the barrier leaves out. Every method's rate has r²SCAN's prefactor, in which any other mode within 15 cm⁻¹ of zero counts as 15. The modes are the whole cell's, at the lower cutoff. Structures and charges are r²SCAN's. A way that was still unjoined after a few rounds of NEBs was dropped, unless those put it under every joined hop, in which case more were run. In, Ga and Zn count as bonded to O, F or N within 2.65, 2.35 and 2.5 Å, and to Cl within 0.35 more. Two anions are bonded within 2.1 Å, or 2.3 with Cl. A metal's count of O leaves out an added O₂. Its bond to O is broken or made if it passes that length by 0.15 Å on both sides.", "film's_making": "The film is modelled by 7 cubic, periodic and stoichiometric cells of 174 atoms, with no surface and no hydrogen of their own. A learned potential cooled each from a melt, at 30 K/ps from 1,900 to 700 K, at no pressure. Most compositions were cooled more slowly, but those like this one then tend to crystallise. 1 more of this film's cells was dropped for beginning to crystallise. r²SCAN relaxed the cells to zero pressure, though a cube keeps a shear stress of about 1 GPa, and aged them: it put a vacancy (neutral, and +2) or a proton at each O, or a hydride beside each metal atom, relaxed, undid that and relaxed again, and kept any form that was over 0.04 eV lower with no O–O or metal–metal bond. A wider search can still find lower ones. A sputtered or ALD film isn't made so, and its structure may differ.", "known_errors": "At 14 sites of seven such defects in two compositions, r²SCAN's search was repeated with about twice the starts and paths. Two, of F and Cl in an O's place, found lower starts and hadn't ended. Of the others' 14 lowest barriers, eight stayed within 0.05 eV, and six fell, by 3 to 23%, so a lower hop is often missed. Converged again in cells four times as large, in r²SCAN at the lower cutoff, 13 barriers moved by 0.06 eV (root mean square; 4% of their mean), and one of them by about 20%. Another, which moves 26 atoms, didn't converge there. At the same structures, 94 r²SCAN barriers, none of them O₂'s, differed in VASP by 0.05 eV (root mean square; 4% of their mean), and the oxide ion's by 9%. Against the RPA at the same structures, 131 barriers of F, Cl, N₂ and the oxide ion differed by 8% in r²SCAN, 4% in HSE06, 5% in DD-PBE0 and 14% in HISS (root mean squares, over their mean of 1.3 eV). These defects' prefactors weren't tested, and nor was the harmonic approximation.", "lab_check": "We know of no measured barrier or rate that is surely this defect's, so these values are unchecked.", "cell": {"atoms": "In60 Zn12 O102", "side_Å": 13.3, "film's_density_g/cm³": 6.63}, "site": "cell 1, site 137 (In3), an O that was chosen at random, apart from its cell's others", "charges": [{"charge": "+1", "start": {"it_is": "a fluoride ion", "its_anions": [{"atom": "F", "its_metals_(and_how_many_O_each_has)": "In at 2.17 Å (5 O), In at 2.18 Å (4 O)", "Bader_charge_e": -0.81}]}, "search": "18 relaxations at neighbouring places, 16 NEBs and 13 saddles, some of which may be the same", "hops": [{"hop": "F moves to another place", "its_move_Å": 2.73, "its_metals": {"kept": "In", "lost": "In", "gained": "In"}, "from_its_site_at_the_start_and_the_end_Å": [0.6, 2.6], "an_O_ends_within_1_Å_of_where_it_was": false, "saddles_on_the_way": 1, "film's_change": {"furthest_move": "F by 2.73 Å", "move_over_0.5_Å": "1 F, 2 O and 2 In", "bonds_broken": "4 In–O", "bonds_made": "3 In–O"}, "saddle": {"its_unstable_mode_moves_most": "F", "its_anions": [{"atom": "F", "its_metals_(and_how_many_O_each_has)": "In at 2.08 Å (4 O), In at 2.25 Å (5 O)", "Bader_charge_e": -0.8}], "atoms_within_3.5_Å_of_the_moving_F_xyz": "F 0.00 0.00 0.00; In 0.65 -0.93 1.74; In -1.06 -1.78 -0.88; O 1.13 2.04 -1.17; O -2.53 -0.63 0.31; O -0.44 -0.78 -2.58; In -0.15 1.22 -2.45; O 1.69 0.95 1.99; O -0.34 -2.65 0.87; In -2.41 1.49 0.25; O -1.98 1.78 -1.67; O -0.81 -0.56 3.15; In 0.85 3.24 0.48; O -1.22 3.07 1.03", "imaginary_wavenumber_cm⁻¹": 69}, "end": {"it_is": "a fluoride ion", "its_anions": [{"atom": "F", "its_metals_(and_how_many_O_each_has)": "In at 2.13 Å (4 O), In at 2.20 Å (5 O)", "Bader_charge_e": -0.81}]}, "end_over_the_start_eV": {"r²SCAN": 1.19, "HSE06": 1.08, "DD-PBE0": 1.09, "HISS": 0.97, "HSE06, relaxed": 1.05}, "barrier_eV": {"r²SCAN": 1.36, "HSE06": 1.25, "DD-PBE0": 1.26, "HISS": 1.16, "HSE06, relaxed": 1.22}, "barrier's_range_across_methods": {"eV": 0.2, "percent_of_their_mean": 16}, "zero-point_change_eV": 0.06, "rates": {"100 °C": {"prefactor_THz": 0.35, "log10_of_the_rate_per_second": {"r²SCAN": -6.8, "HSE06": -5.3, "DD-PBE0": -5.4, "HISS": -4.1, "HSE06, relaxed": -4.9}, "range_in_decades": 2.7}, "250 °C": {"prefactor_THz": 0.46, "log10_of_the_rate_per_second": {"r²SCAN": -1.4, "HSE06": -0.3, "DD-PBE0": -0.4, "HISS": 0.5, "HSE06, relaxed": -0.1}, "range_in_decades": 2.0}, "400 °C": {"prefactor_THz": 0.52, "log10_of_the_rate_per_second": {"r²SCAN": 1.5, "HSE06": 2.4, "DD-PBE0": 2.3, "HISS": 3.0, "HSE06, relaxed": 2.6}, "range_in_decades": 1.5}}}], "barriers_of_the_other_hops_that_were_found,_in_r²SCAN_at_the_lower_cutoff_eV": [2.26]}], "note_on_the_runs": "A run of rough relaxations has up to four, with the time of all and the steps of the longest.", "run_times": ["rough r²SCAN relaxations of a search, in our DFT code, 5 runs (174 atoms): 396 to 1,299 s each on 4 vCPUs (AMD EPYC, Intel Xeon).", "rough r²SCAN bands, with their saddles and descents, in our DFT code, 16 runs (174 atoms): 252 to 5,245 s each on 4 vCPUs (AMD EPYC, Intel Xeon).", "r²SCAN saddle search and single point, in our DFT code (174 atoms): 328 s on 8 vCPUs (AMD EPYC).", "single points in HSE06, DD-PBE0, HISS, with the search for lower states, in our DFT code, 2 runs (174 atoms): 43 to 48 s each on one H100.", "HSE06 saddle search and single point, in our DFT code (174 atoms): 43 s on one H100.", "r²SCAN relaxation and single point, in our DFT code (174 atoms): 278 s on 8 vCPUs (AMD EPYC).", "HSE06 relaxation and single point, in our DFT code (174 atoms): 23 s on one H100.", "the whole cell's rough r²SCAN force constants, by finite differences, in our DFT code, 2 runs (174 atoms): 229 to 238 s each on one H100."]}